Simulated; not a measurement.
{"material": "P2₁/c MoO₂(100) on P6₃/mmc InGaO₃(0001)", "family": "metals on semiconductors and insulators", "design": {"substrate": "InGaO3", "film": "MoO2", "fit": 1}, "method": "One abrupt interface between two stoichiometric slabs in vacuum, at 0 K, with the film strained to the substrate. Indices are on the axes of each space group's standard setting. Each crystal was relaxed beforehand in r²SCAN+rVV10 in VASP. The learned potential PET-MAD ranked its faces and endings, and with D3 chose the arrangement, and but for magnetic metals and some other magnets set the film's thinning and inner displacements and each slab's far face, which DFT holds as they are. r²SCAN+rVV10 in our DFT code (PAW, 480 eV, dipole correction) relaxed up to 6 Å on each side of the interface, and the same atoms of each slab alone, for up to three pairs of endings. The values are those of the pair with the highest work of separation less the cost of its two cuts, which is the potential's less what the bare slabs gain in DFT. Band edges are those of the unstrained bulk crystals in HSE06, plus any spin–orbit shift from r²SCAN in VASP, lined up by the atoms' potentials in each slab's middle, and followed to the interface along any field there.", "check_against_measurements": {"summary": "The barriers were compared with published measurements on 249 pairs, whatever face was measured and with a pair's two barriers related by its measured gap, and were 0.45 eV off for electrons and 0.53 for holes (root mean square), with the largest misses on wide gaps. Their differences between two substrates under one metal beat predicting none, though for electrons only narrowly without the gaps of over 5 eV, but those between two metals on one substrate didn't: they were 0.44 eV off against 0.38, though 70% of those measured at 0.2 eV or more had the right sign. The works were compared with those of 62 pairs, mostly from liquid drops on ceramics or glass and then raised by 28% (the median by which the solid metals' calculated surface energies exceed their liquids' measured surface tensions), and were 0.76 J/m² too high on average, most of all on nitrides, SiC and diamond, and their differences were worse than predicting none (1.04 against 0.54 J/m²). The dipole is unchecked. Where two metals' barriers were calculated to differ by 0.65 eV or more, the measured difference was typically a third of that, so a ranking of metals is the calculation's, and may not hold in real contacts. The 25 electron barriers that were calculated at 0.6 eV or less, with 1.5 eV or more for holes, were 0.5 eV too low on average. About a fifth of the library was added after this comparison: most of its magnets, ordered alloys and semimetals, every crystal of over 24 atoms, and those with Pr, Nd or a noble gas. Eleven electron barriers with those metals, seven of them Cr's, were then 0.77 eV off, or 0.43 without Cr on BN, which was 2.2 eV too low. Three more were stopped unfinished.", "properties": {"electron barrier": {"bar": "missed, with an error in a change of substrate of 0.63 eV, against a bar of 0.40 and 1.31 for predicting no change", "least_change_taken_as_resolved": "0.65 eV"}, "hole barrier": {"bar": "missed, with an error in a change of substrate of 0.80 eV, against a bar of 0.40 and 1.71 for predicting no change", "least_change_taken_as_resolved": "0.8 eV"}}, "failed": {"a barrier's change between two metals on one substrate": "an error of 0.44 eV, against a bar of 0.40 and 0.38 for predicting no change", "work of separation": "an error in a change of 1.04 J/m², against a bar of 0.45 and 0.54 for predicting no change"}}, "known_limit": "Against measurements of liquid metals on crystals with a gap, this method's works of separation did worse than predicting no change. They are those of ideal, clean faces, and can be many times the measured ones, above all on diamond, SiC and nitrides.", "warnings": ["MoO₂ is taken to have no magnetic order, and so has no spin here, whether or not r²SCAN would give it a moment.", "Nothing tests how far the two crystals would react in time, or whether this interface could be grown. Other faces, endings or oxygen contents can give very different values."], "caution": "Some of these results are doubtful; see the notes after them.", "substrate": {"formula": "InGaO3", "space_group": "P6_3/mmc", "lattice_lengths_A": [3.322, 3.322, 12.027], "face": "(0001)", "cells_in_the_ending": 2, "outer_planes_before_relaxing": "GaO, O₂ at 2.0 Å", "on_the_relaxed_bare_face": "each element's outermost atom lies at a depth of 0.0 Å for O, 0.7 Å for Ga and 3.5 Å for In", "hse06_gap_eV": 3.3, "r2scan_rvv10_gap_without_spin_orbit_coupling_eV": 2.19, "spin_orbit_coupling_included": true, "bare_ionisation_energy_eV": 8.01, "bare_electron_affinity_eV": 4.71}, "film": {"formula": "MoO2", "space_group": "P2_1/c", "lattice_lengths_A": [5.534, 4.865, 5.636], "face": "(100)", "cells_in_the_ending": 1, "outer_planes_before_relaxing": "O₂, Mo₂ at 0.8 Å, O₂ at 1.3 Å, O₂ at 2.4 Å", "on_the_relaxed_bare_face": "each element's outermost atom lies at a depth of 0.0 Å for O and 0.7 Å for Mo", "note": "The lattice lengths are the unstrained crystal's, and the bare levels the strained film's.", "bare_work_function_eV": 4.36}, "fit": "2 cells of MoO₂(100) on 6 of InGaO₃(0001), with [001] along [01-10], in 57.3 Å² and 162 atoms; the film is strained by +2.4% and +2.1% in the plane and −1.6% along its normal", "values": {"electron_barrier_eV": -0.42, "hole_barrier_eV": 3.72, "work_of_separation_J_per_m2": 1.52, "shortest_distance_across_A": 1.86, "interface_dipole_eV": 0.07}, "standard_errors": {"electron_barrier_eV": 0.42, "hole_barrier_eV": 0.42, "interface_dipole_eV": 0.42}, "definitions": {"electron_barrier_eV": "The substrate's conduction edge less the Fermi level.", "hole_barrier_eV": "The Fermi level less the substrate's valence edge.", "work_of_separation_J_per_m2": "The energy to part the interface into two relaxed slabs, with the film still strained.", "shortest_distance_across_A": "The shortest distance between an atom of the substrate and one of the film.", "interface_dipole_eV": "How far joining raises the film's levels against the substrate's, from where a common vacuum level puts them.", "standard_errors": "Rough allowances for tied endings, a field in a slab, charge in r²SCAN's bands or a semimetal's gap on the k-mesh. They aren't statistical, and leave out the method's own error."}, "search": ["the learned potential PET-MAD, with D3's dispersion, relaxed 32 placings, and has a work of separation of 1.66 J/m² for this one", "InGaO₃(0001) is made neutral by a partly filled outer plane, and ends, before relaxing and in 2 cells of its face, in GaO, O₂ at 2.0 Å", "MoO₂ ends, before relaxing and in one cell of its face, in O₂, Mo₂ at 0.8 Å, O₂ at 1.3 Å, O₂ at 2.4 Å"], "other_endings": [], "bonding": "shortest distance across 1.86 Å (O–Ga, the film's atom first); contacts within 1.17 times their covalent radii and 0.7 Å of both atoms' shortest: O–Ga 5.2 per nm² at 1.86–1.91 Å, Mo–O 5.2 per nm² at 1.88–2.01 Å", "structure": {"cell_A": [[-4.982, -2.877, 0.0], [4.982, -8.63, 0.0], [0.0, 0.0, 46.08]], "symbols": "Ga O O O In In O O Ga O Ga O O O In In O O Ga O Ga O O O In In O O O Ga Ga O O O In In O O Ga O Ga O O O In In O O Ga O Ga O O O In In O O O Ga Ga O O O In In O O Ga O Ga O O O In In O O Ga O Ga O O O In In O O O Ga O O Mo Mo O O O O Mo Mo O O O O Mo Mo O O O O Mo Mo O O O O Mo Mo O O O O Mo Mo O O O O Mo Mo O O O O Mo Mo O O O O Mo Mo O O O O Mo Mo O O O O Mo Mo O O O O Mo Mo O O", "substrate_atoms": 90, "positions_from_the_learned_potential_A": [[0.37, -7.46, 7.33], [-0.4, -5.99, 6.62], [1.62, -4.82, 9.19], [0.04, -7.65, 9.11], [3.28, -5.78, 10.14], [0.03, -5.73, 10.3], [-0.01, -3.84, 11.31], [-1.65, -6.7, 11.23], [-0.0, -3.84, 13.23], [-1.66, -8.63, 13.23], [-1.66, -6.71, 13.23], [-0.0, -5.75, 13.23], [-0.0, -3.84, 15.18], [-1.66, -6.71, 15.18], [-1.66, -8.63, 16.23], [-0.0, -5.75, 16.23], [1.66, -4.79, 17.28], [-0.0, -7.67, 17.28], [1.66, -4.79, 19.24], [-1.66, -8.63, 19.24], [-0.0, -7.67, 19.24], [-0.0, -5.75, 19.24], [1.6, -4.77, 21.14], [0.01, -7.67, 21.23], [3.28, -5.81, 22.04], [-0.0, -5.78, 22.31], [0.35, -3.91, 23.57], [-1.78, -6.9, 23.28], [2.44, -7.8, 25.5], [1.91, -4.45, 24.6], [-1.29, -4.58, 7.33], [-2.06, -3.11, 6.62], [-0.04, -1.94, 9.19], [-1.62, -4.77, 9.11], [1.62, -2.9, 10.14], [-1.63, -2.86, 10.3], [3.31, -9.59, 11.31], [-3.31, -3.83, 11.23], [-1.66, -0.96, 13.23], [1.66, -2.88, 13.23], [-3.32, -3.84, 13.23], [-1.66, -2.88, 13.23], [-1.66, -0.96, 15.18], [-3.32, -3.84, 15.18], [1.66, -2.88, 16.23], [-1.66, -2.88, 16.23], [-0.0, -1.92, 17.28], [-1.66, -4.79, 17.28], [-0.0, -1.92, 19.24], [1.66, -2.88, 19.24], [-1.66, -4.79, 19.24], [-1.66, -2.88, 19.24], [0.0, -1.98, 21.26], [-1.59, -4.7, 21.33], [-3.26, -5.75, 22.14], [-1.62, -2.8, 22.45], [3.48, -9.39, 23.4], [-3.28, -3.74, 23.46], [-2.54, -5.62, 25.46], [-3.28, -3.97, 25.3], [-2.95, -1.71, 7.33], [1.26, -8.86, 6.62], [3.28, -7.69, 9.19], [1.7, -10.52, 9.11], [4.94, -8.65, 10.14], [1.69, -8.61, 10.3], [1.65, -6.72, 11.31], [0.01, -9.58, 11.23], [1.66, -6.71, 13.23], [0.0, 0.0, 13.23], [-0.0, -9.59, 13.23], [1.66, -8.63, 13.23], [1.66, -6.71, 15.18], [-0.0, -9.59, 15.18], [0.0, 0.0, 16.23], [1.66, -8.63, 16.23], [3.32, -7.67, 17.28], [1.66, -10.55, 17.28], [3.32, -7.67, 19.24], [0.0, 0.0, 19.24], [1.66, -10.55, 19.24], [1.66, -8.63, 19.24], [3.22, -7.76, 21.14], [-3.2, -1.89, 21.27], [0.02, -11.48, 21.93], [1.59, -8.6, 22.47], [1.67, -6.57, 23.3], [-0.18, -9.76, 23.16], [0.23, -9.9, 25.58], [4.03, -8.05, 24.66], [-0.03, -9.44, 39.46], [2.56, -8.17, 39.45], [3.08, -6.53, 38.75], [1.66, -9.82, 38.76], [-4.02, -3.07, 38.31], [-1.39, -1.87, 38.32], [1.56, -8.81, 37.15], [3.89, -7.11, 37.15], [-0.56, -2.58, 36.62], [0.77, -10.63, 36.61], [-2.5, -2.62, 35.9], [-0.24, -0.77, 35.9], [2.41, -7.85, 34.84], [0.17, -9.73, 34.84], [0.45, -7.88, 34.08], [4.15, -8.53, 34.08], [-1.63, -1.68, 33.53], [-3.97, -3.37, 33.54], [3.99, -7.4, 32.46], [1.34, -8.58, 32.46], [-3.08, -4.07, 31.91], [3.19, -9.17, 31.91], [-0.06, -1.21, 31.17], [-2.78, -2.24, 31.17], [-0.15, -9.34, 30.11], [2.59, -8.29, 30.12], [2.86, -6.49, 29.35], [1.57, -9.97, 29.43], [-4.14, -3.14, 28.84], [-1.53, -1.91, 28.76], [1.38, -8.86, 27.77], [3.77, -7.29, 27.79], [-0.64, -2.68, 27.28], [0.63, -10.62, 27.23], [-2.54, -2.68, 26.41], [-0.0, -1.01, 26.17], [-2.52, -5.12, 39.46], [0.07, -3.86, 39.45], [0.59, -2.21, 38.75], [-0.83, -5.5, 38.76], [-1.53, -7.38, 38.31], [1.1, -6.18, 38.32], [-0.93, -4.5, 37.15], [1.4, -2.8, 37.15], [1.93, -6.89, 36.62], [-1.72, -6.31, 36.61], [-0.0, -6.93, 35.9], [2.25, -5.09, 35.9], [-0.08, -3.53, 34.84], [-2.32, -5.41, 34.84], [-2.04, -3.57, 34.08], [1.66, -4.21, 34.08], [0.86, -5.99, 33.53], [-1.47, -7.68, 33.54], [1.5, -3.09, 32.46], [-1.15, -4.27, 32.46], [-0.59, -8.39, 31.91], [0.7, -4.86, 31.91], [2.43, -5.53, 31.15], [-0.3, -6.55, 31.15], [-2.59, -5.03, 30.1], [0.1, -3.99, 30.12], [0.43, -2.17, 29.38], [-0.85, -5.69, 29.36], [-1.65, -7.46, 28.78], [0.97, -6.24, 28.8], [-1.02, -4.55, 27.68], [1.27, -2.91, 27.77], [1.83, -7.05, 27.07], [-1.74, -6.4, 27.12], [-0.08, -6.85, 26.53], [2.25, -5.15, 26.3]], "relaxed_positions_A": [[0.37, -7.46, 7.33], [-0.4, -5.99, 6.62], [1.62, -4.82, 9.19], [0.04, -7.65, 9.11], [3.28, -5.78, 10.14], [0.03, -5.73, 10.3], [-0.01, -3.84, 11.31], [-1.65, -6.7, 11.23], [0.0, -3.84, 13.23], [-1.66, -8.63, 13.23], [-1.66, -6.71, 13.23], [0.0, -5.75, 13.23], [0.0, -3.84, 15.18], [-1.66, -6.71, 15.18], [-1.66, -8.63, 16.23], [0.0, -5.75, 16.23], [1.66, -4.79, 17.28], [0.0, -7.67, 17.28], [1.66, -4.79, 19.24], [-1.66, -8.63, 19.24], [0.0, -7.67, 19.24], [0.0, -5.75, 19.24], [1.58, -4.73, 21.13], [0.06, -7.63, 21.23], [3.28, -5.75, 21.97], [-0.04, -5.74, 22.31], [0.3, -3.91, 23.56], [-1.77, -6.87, 23.24], [2.38, -7.89, 25.42], [1.91, -4.62, 24.54], [-1.29, -4.58, 7.33], [-2.06, -3.11, 6.62], [-0.04, -1.94, 9.19], [-1.62, -4.77, 9.11], [1.62, -2.9, 10.14], [-1.63, -2.86, 10.3], [3.31, -9.59, 11.31], [-3.31, -3.83, 11.23], [-1.66, -0.96, 13.23], [1.66, -2.88, 13.23], [-3.32, -3.84, 13.23], [-1.66, -2.88, 13.23], [-1.66, -0.96, 15.18], [-3.32, -3.84, 15.18], [1.66, -2.88, 16.23], [-1.66, -2.88, 16.23], [0.0, -1.92, 17.28], [-1.66, -4.79, 17.28], [0.0, -1.92, 19.24], [1.66, -2.88, 19.24], [-1.66, -4.79, 19.24], [-1.66, -2.88, 19.24], [-0.01, -1.95, 21.24], [-1.63, -4.69, 21.29], [-3.29, -5.71, 22.19], [-1.61, -2.79, 22.46], [3.49, -9.35, 23.37], [-3.29, -3.78, 23.45], [-2.6, -5.75, 25.45], [-3.29, -4.06, 25.3], [-2.95, -1.71, 7.33], [1.26, -8.86, 6.62], [3.28, -7.69, 9.19], [1.7, -10.52, 9.11], [4.94, -8.65, 10.14], [1.69, -8.61, 10.3], [1.65, -6.72, 11.31], [0.01, -9.58, 11.23], [1.66, -6.71, 13.23], [0.0, 0.0, 13.23], [0.0, -9.59, 13.23], [1.66, -8.63, 13.23], [1.66, -6.71, 15.18], [0.0, -9.59, 15.18], [0.0, 0.0, 16.23], [1.66, -8.63, 16.23], [3.32, -7.67, 17.28], [1.66, -10.55, 17.28], [3.32, -7.67, 19.24], [0.0, 0.0, 19.24], [1.66, -10.55, 19.24], [1.66, -8.63, 19.24], [3.2, -7.72, 21.14], [-3.22, -1.86, 21.27], [0.02, -11.46, 21.95], [1.59, -8.56, 22.54], [1.69, -6.39, 23.36], [-0.23, -9.67, 23.14], [0.47, -10.22, 25.46], [3.97, -7.9, 24.6], [-0.0, -9.58, 39.41], [2.59, -8.31, 39.41], [3.11, -6.66, 38.71], [1.69, -9.95, 38.72], [-3.99, -3.21, 38.27], [-1.36, -2.0, 38.27], [1.59, -8.95, 37.11], [3.92, -7.25, 37.1], [-0.53, -2.71, 36.57], [0.8, -10.76, 36.57], [-2.47, -2.76, 35.86], [-0.21, -0.91, 35.85], [2.44, -7.98, 34.8], [0.2, -9.87, 34.8], [0.48, -8.02, 34.04], [4.18, -8.67, 34.04], [-1.6, -1.81, 33.49], [-3.94, -3.5, 33.5], [4.02, -7.54, 32.42], [1.37, -8.72, 32.42], [-3.05, -4.21, 31.87], [3.22, -9.31, 31.87], [-0.03, -1.36, 31.15], [-2.77, -2.37, 31.15], [-0.11, -9.44, 30.07], [2.65, -8.43, 30.07], [2.9, -6.62, 29.31], [1.61, -10.11, 29.39], [-4.11, -3.27, 28.84], [-1.49, -2.07, 28.8], [1.41, -8.98, 27.73], [3.82, -7.38, 27.69], [-0.61, -2.81, 27.29], [0.65, -10.78, 27.24], [-2.49, -2.84, 26.46], [0.04, -1.22, 26.26], [-2.49, -5.26, 39.41], [0.1, -4.0, 39.41], [0.62, -2.35, 38.71], [-0.8, -5.64, 38.72], [-1.5, -7.52, 38.27], [1.13, -6.32, 38.27], [-0.91, -4.64, 37.11], [1.43, -2.93, 37.1], [1.96, -7.03, 36.57], [-1.7, -6.45, 36.57], [0.02, -7.07, 35.86], [2.28, -5.22, 35.85], [-0.05, -3.67, 34.8], [-2.29, -5.55, 34.8], [-2.01, -3.71, 34.04], [1.68, -4.35, 34.04], [0.89, -6.13, 33.49], [-1.45, -7.82, 33.5], [1.53, -3.22, 32.42], [-1.12, -4.41, 32.42], [-0.56, -8.52, 31.87], [0.73, -5.0, 31.87], [2.45, -5.67, 31.11], [-0.29, -6.69, 31.13], [-2.56, -5.14, 30.09], [0.13, -4.14, 30.1], [0.47, -2.32, 29.38], [-0.82, -5.83, 29.33], [-1.61, -7.58, 28.75], [1.0, -6.37, 28.76], [-1.0, -4.69, 27.67], [1.32, -3.08, 27.8], [1.85, -7.19, 27.09], [-1.73, -6.53, 27.08], [-0.09, -6.98, 26.47], [2.26, -5.29, 26.26]], "largest_force_eV_per_A": 0.058}, "notes_on_the_results": {"warnings": ["InGaO₃'s bare levels, and so the dipole, are those of its partly filled plane, and may be far from a real surface's. So may the line-up, where the crystals hardly bond.", "The Fermi level has reached r²SCAN's own conduction band, whose carriers hold it back, so the barriers are less sure. The edges are read just behind the relaxed atoms.", "A negative barrier's size isn't reliable, since the edges were corrected after the charge had settled, and the k-mesh misses the band's extremum. It means that there is little or no barrier, and that the other is about the gap.", "The joined cell has rearranged, moving an atom of O in InGaO₃ by 2.3 Å, and another search could end elsewhere.", "The crystals have begun to react or mix, and the values include that. These atoms have lost at least half of their shortest bonds to their own crystal, and are bonded to the other: 2 O of InGaO₃ (from Ga to Mo)."]}, "run_times": ["structure search with the learned potential PET-MAD and D3 (162 atoms): 477 s on 16 vCPUs (AMD EPYC).", "r²SCAN+rVV10 potentials and edges of a bulk crystal in our DFT code (10 atoms): 6 s on 16 vCPUs (AMD EPYC).", "HSE06 band edges of a bulk crystal in our DFT code (10 atoms): 8 s on 16 vCPUs (AMD EPYC).", "r²SCAN+rVV10 relaxation of a slab in our DFT code, 3 runs (72 to 162 atoms): 79 to 556 s each on 16 vCPUs (AMD EPYC, Intel Xeon).", "r²SCAN+rVV10 single point of a slab in our DFT code (162 atoms): 209 s on 60 vCPUs (Intel Xeon).", "r²SCAN+rVV10 single point of a slab in our DFT code, 2 runs (72 to 90 atoms): 87 to 90 s each on 16 vCPUs (AMD EPYC, Intel Xeon)."]}